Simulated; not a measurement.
{"formula": "RhGeS", "space_group": "P2_1", "property": "orbital make-up of the electronic states", "method": {"name": "r²SCAN, with Löwdin's projections of the states", "program": "our DFT code", "known_error": "In our tests on 61 crystals, our DFT code and VASP agreed within 0.05 eV on a centre and 1 point on a share nine times in ten, but another choice of orbitals often changes a share by 10 to 60% of itself, and typically moves a centre by 0.1 eV, or by 0.3 for an early metal's d and 0.7 for a metal's p."}, "notes": ["Our DFT code projects the states on free atoms' orbitals, made orthogonal by Löwdin's method, and our own script averages over energy, so counts and shares are approximate.", "A shell's centre is the mean energy of the middle 80% of its filled states, over all its element's atoms, and its marks are the means around their 10% and 90% points. Its count includes its share of the bonds, so a formally empty shell has one too.", "Energies are from the valence-band top, and states are counted down to −12 eV, or −17 for Ge 4s, Ge 4p and S 3p. A shell may have gaps between its marks, so its centre is a mean and needn't be a level. Weight in a distant band can pull a mark far out, and the centre too.", "The shares of the highest filled and the lowest empty state are means over any states that are degenerate with them. Those within 0.3 eV can differ, since a flatter band nearby can outweigh that state.", "The rest of the states lies in shells that aren't named, such as most elements' outer s, or in no orbital, as between the atoms. Most metals' empty p shells aren't projected on, so their neighbours' counts and shares take in part of that weight."], "caution": "The crystal's structure or ground state is in some doubt; see the notes after the results.", "values": {"filled_shells": {"Ge 4s": {"electrons_per_atom": 1.5, "centre_eV": -8.2, "lower_mark_eV": -10.7, "upper_mark_eV": -3.6}, "Ge 4p": {"electrons_per_atom": 2.4, "centre_eV": -3.29, "lower_mark_eV": null, "upper_mark_eV": -0.7}, "Rh 4d": {"electrons_per_atom": 8.1, "centre_eV": -2.98, "lower_mark_eV": -5.7, "upper_mark_eV": -1.3}, "S 3p": {"electrons_per_atom": 4.3, "centre_eV": -4.38, "lower_mark_eV": -7.1, "upper_mark_eV": -1.1}}, "shares_within_0.3_eV_of_the_valence_band_top_percent": {"S 3p": 33, "Ge 4p": 32, "Rh 4d": 29, "Ge 4s": 1, "the rest": 6}, "shares_within_0.3_eV_of_the_conduction_band_bottom_percent": {"Rh 4d": 50, "S 3p": 28, "Ge 4p": 12, "Ge 4s": 4, "the rest": 6}, "shares_of_the_highest_filled_state_percent": {"S 3p": 37, "Ge 4p": 34, "Rh 4d": 22, "the rest": 6}, "shares_of_the_lowest_empty_state_percent": {"Rh 4d": 58, "S 3p": 22, "Ge 4p": 10, "Ge 4s": 1, "the rest": 9}}, "structure": {"cell": {"a": 5.976, "b": 5.961, "c": 6.061, "beta": 113.91}, "sites": [["Ge", "2a", 0.1545, 0, 0.1185], ["Ge", "2a", 0.3396, 0.4964, 0.4335], ["Rh", "2a", 0.2621, 0.1305, 0.5487], ["Rh", "2a", 0.2852, 0.6296, 0.0349], ["S", "2a", 0.1532, 0.7449, 0.6224], ["S", "2a", 0.3355, 0.2502, 0.9365]], "relaxed_in": "r²SCAN", "starting_structure": "a guess, made by putting other elements into a known structure and scaling its cell"}, "ground_state": {"method": "r²SCAN", "program": "our DFT code", "energy_above_hull_meV_per_atom": 16, "magnetic_order": "none"}, "notes_on_the_results": {"notes": ["Part of Ge 4p lies far down, among the s bands, which pull its lower mark down to −8.9 eV, so that isn't given as a value.", "The remaining notes are on the crystal's structure and ground state.", "The crystal lies 16 meV per atom above another structure of this formula, one built by analogy in space group Pbca.", "At its size, the gap in r²SCAN is typically 20 to 40% too narrow, by our tests, and can be under half the real one."]}, "run_times": {"this_property": ["Our DFT code, r²SCAN single point with density of states (12 atoms, 180 k-points, 10×10×10 k-mesh for the density of states): 59 s on 16 vCPUs (AMD EPYC)."]}}